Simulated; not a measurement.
{"material": "P6₃/mmc K₃As(10-10) on Imma Zn₂SnO₄(011) [spinel (111)]", "family": "junctions of semiconductors and insulators", "design": {"substrate": "Zn2SnO4", "film": "K3As", "fit": 1}, "method": "One abrupt interface between two stoichiometric slabs in vacuum, at 0 K, with the film strained to the substrate. Indices are on the axes of each space group's standard setting. Each crystal was relaxed beforehand in r²SCAN+rVV10 in VASP. The learned potential PET-MAD ranked its faces and endings, and with D3 chose the arrangement, and but for magnetic metals and some other magnets set the film's thinning and inner displacements and each slab's far face, which DFT holds as they are. r²SCAN+rVV10 in our DFT code (PAW, 480 eV, dipole correction) relaxed up to 6 Å on each side of the interface, and the same atoms of each slab alone, for up to three pairs of endings. The values are those of the pair with the highest work of separation less the cost of its two cuts, which is the potential's less what the bare slabs gain in DFT. Band edges are those of the unstrained bulk crystals in HSE06, plus any spin–orbit shift from r²SCAN in VASP, lined up by the atoms' potentials in each slab's middle, and followed to the interface along any field there.", "check_against_measurements": {"summary": "The valence offsets were compared with published measurements on 103 pairs, whatever face was measured, and the conduction offsets on 40, many of them derived from measured gaps. They were 0.91 and 0.93 eV off (root mean square). Half of the valence offsets were within 0.38 eV, but 19 missed by over 1 eV, and the worst by 3.9 eV. Sorted afterwards, those with a face that is said to be made neutral by a partly filled plane, or with a warning of a field, did no better than predicting no change, and those with a gap of over 6 eV were about 1.2 eV off. The work and the dipole are unchecked. About a fifth of the library was added after this comparison: most of its magnets, ordered alloys and semimetals, every crystal of over 24 atoms, and those with Pr, Nd or a noble gas.", "properties": {"valence offset": {"bar": "missed, with a mean error in a change of 0.92 eV, against a bar of 0.35 and 1.76 for predicting no change", "least_change_taken_as_resolved": "0.95 eV"}, "conduction offset": {"bar": "missed, with a mean error in a change of 0.70 eV, against a bar of 0.35 and 1.42 for predicting no change", "least_change_taken_as_resolved": "0.95 eV"}}}, "known_limit": "Our DFT code often warns that a k-mesh, which is shifted off Γ, lacks the crystal's symmetry. For 107 bulk crystals with that warning, the HSE06 gaps were within 0.1 eV of VASP's. Its effect on the slabs is untested.", "warnings": ["Zn₂SnO₄ is a small ordered cell, which stands for a crystal whose mixed atoms are usually disordered. Its gap and band edges may differ from a random one's by a few tenths of an eV.", "Nothing tests how far the two crystals would react in time, or whether this interface could be grown. Other faces, endings or oxygen contents can give very different values."], "caution": "Some of these results are doubtful; see the notes after them.", "substrate": {"formula": "Zn2SnO4", "space_group": "Imma", "lattice_lengths_A": [5.984, 6.236, 8.66], "face": "(011)", "cells_in_the_ending": 2, "outer_planes_before_relaxing": "O₄, Zn₂ at 0.7 Å, Sn₂ at 1.3 Å, Zn₂ at 1.8 Å", "on_the_relaxed_bare_face": "each element's outermost atom lies at a depth of 0.0 Å for O, 0.8 Å for Zn and 1.2 Å for Sn", "hse06_gap_eV": 2.82, "r2scan_rvv10_gap_without_spin_orbit_coupling_eV": 1.53, "spin_orbit_coupling_included": true, "bare_ionisation_energy_eV": 8.4, "bare_electron_affinity_eV": 5.58}, "film": {"formula": "K3As", "space_group": "P6_3/mmc", "lattice_lengths_A": [5.755, 5.755, 10.17], "face": "(10-10)", "cells_in_the_ending": 1, "outer_planes_before_relaxing": "K, K₂As at 1.7 Å (the cut goes through a plane of K₂, and leaves it partly filled, with K)", "on_the_relaxed_bare_face": "each element's outermost atom lies at a depth of 0.0 Å for K and 1.7 Å for As", "note": "The lattice lengths are the unstrained crystal's, and the bare levels the strained film's.", "hse06_gap_eV": 0.73, "r2scan_rvv10_gap_without_spin_orbit_coupling_eV": 0.5, "spin_orbit_coupling_included": true, "bare_ionisation_energy_eV": 2.68, "bare_electron_affinity_eV": 1.95}, "fit": "1 cell of K₃As(10-10) on 2 of Zn₂SnO₄(011), with [1-210] along [100], in 63.9 Å² and 180 atoms; the film is strained by +4.9% and +4.0% in the plane and −2.2% along its normal", "values": {"valence_offset_eV": 2.48, "conduction_offset_eV": 0.4, "work_of_separation_J_per_m2": 1.68, "shortest_distance_across_A": 2.51, "interface_dipole_eV": -3.24, "alignment": "staggered (type II), with the lower conduction edge in Zn₂SnO₄ and the higher valence edge in K₃As"}, "standard_errors": {"work_of_separation_J_per_m2": 0.01, "valence_offset_eV": 0.22, "conduction_offset_eV": 0.22, "interface_dipole_eV": 0.22, "shortest_distance_across_A": 0.03}, "definitions": {"valence_offset_eV": "The film's valence edge less the substrate's.", "conduction_offset_eV": "The film's conduction edge less the substrate's.", "work_of_separation_J_per_m2": "The energy to part the interface into two relaxed slabs, with the film still strained.", "shortest_distance_across_A": "The shortest distance between an atom of the substrate and one of the film.", "interface_dipole_eV": "How far joining raises the film's levels against the substrate's, from where a common vacuum level puts them.", "standard_errors": "Rough allowances for tied endings, a field in a slab, charge in r²SCAN's bands or a semimetal's gap on the k-mesh. They aren't statistical, and leave out the method's own error."}, "search": ["the learned potential PET-MAD, with D3's dispersion, relaxed 30 placings of 3 pairs of endings, and has a work of separation of 1.76 J/m² for this one", "Zn₂SnO₄(011) is made neutral by a partly filled outer plane, and ends, before relaxing and in 2 cells of its face, in O₄, Zn₂ at 0.7 Å, Sn₂ at 1.3 Å, Zn₂ at 1.8 Å", "K₃As ends, before relaxing and in one cell of its face, in K, K₂As at 1.7 Å (the cut goes through a plane of K₂, and leaves it partly filled, with K)", "Zn₂SnO₄'s indices are on its ordered cell's axes, and its (011) is the (111) face of its parent spinel"], "other_endings": ["in the same DFT with Zn₂SnO₄ ending in another arrangement of the same planes, which ranks 0.03 J/m² behind: valence offset +2.32 eV, conduction offset +0.23 eV, dipole −3.41 eV and work of separation 1.66 J/m², with a bare ionisation energy of 8.40 eV for Zn₂SnO₄ and As–Zn nearest across (its joined cell's furthest atom, of K, moved 4.36 Å; less sure, for charge in r²SCAN's own bands and a rearranged joined cell)", "in the same DFT with Zn₂SnO₄ ending in O₄, Zn₄Sn₂ at 1.3 Å, O₈ at 2.5 Å, which ranks 0.59 J/m² behind: valence offset +2.34 eV, conduction offset +0.26 eV, dipole −3.05 eV and work of separation 1.09 J/m², with a bare ionisation energy of 8.07 eV for Zn₂SnO₄ and K–O nearest across (its joined cell's furthest atom, of K, moved 2.87 Å; less sure, for charge in r²SCAN's own bands, a rearranged joined cell, a rearranged bare slab and the start of a reaction or of mixing)", "another pair of endings ties with the first, in this ranking or in the potential's alone, so its values could have come first"], "bonding": "shortest distance across 2.51 Å (K–O, the film's atom first); contacts within 1.17 times their covalent radii and 0.7 Å of both atoms' shortest: K–O 20.4 per nm² at 2.51–2.96 Å, As–Zn 1.6 per nm² at 2.55 Å, As–Sn 1.6 per nm² at 2.61 Å, K–Zn 1.6 per nm² at 2.81 Å", "structure": {"cell_A": [[5.984, 0.0, 0.0], [0.0, 10.671, 0.0], [0.0, 0.0, 64.0]], "symbols": "O O O O Zn Zn Sn Zn Zn Sn O O O O O O O O Zn Zn Sn Sn Zn Zn O O O O O O O O Zn Zn Sn Zn Zn Sn O O O O O O O O Zn Zn Sn Sn Zn Zn O O O O O O O O Zn Zn Sn Zn Zn Sn O O O O O O O O Zn Zn Sn Sn Zn Zn O O O O O O O O Zn Zn Sn Zn Zn Sn O O O O O O O O Zn Zn Sn Sn Zn Zn O O O O O O O O Zn Zn Sn Zn Zn Sn O O O O O O O O Zn Zn Sn Sn Zn Zn O O O O K K K As K K As K K K K As K K As K K K K As K K As K K K K As K K As K K K K As K K As K", "substrate_atoms": 140, "positions_from_the_learned_potential_A": [[2.61, 8.49, 7.26], [5.64, 3.16, 7.24], [5.6, 6.49, 7.37], [2.66, 1.16, 7.38], [4.19, 7.5, 8.42], [1.15, 7.53, 8.01], [5.78, 4.77, 8.44], [1.23, 2.18, 8.4], [4.21, 2.19, 8.08], [2.79, 10.12, 8.44], [0.11, 3.23, 9.71], [3.21, 8.62, 9.72], [2.95, 3.02, 9.5], [0.01, 8.36, 9.5], [4.45, 5.8, 9.68], [1.33, 5.84, 9.47], [1.47, 0.47, 9.68], [4.34, 0.53, 9.48], [2.84, 4.82, 10.35], [5.83, 10.15, 10.34], [0.0, 6.78, 10.82], [2.98, 1.45, 10.83], [5.98, 3.35, 11.59], [2.99, 8.69, 11.6], [4.37, 2.33, 12.15], [1.61, 2.32, 12.16], [1.38, 7.67, 12.14], [4.61, 7.65, 12.16], [0.01, 5.23, 12.16], [2.99, 10.56, 12.16], [2.97, 4.96, 12.31], [5.96, 10.29, 12.3], [1.5, 5.92, 13.41], [4.49, 5.92, 13.41], [2.99, 3.25, 13.41], [4.49, 0.58, 13.41], [1.5, 0.58, 13.41], [0.0, 8.59, 13.41], [2.99, 1.54, 14.52], [0.0, 6.87, 14.52], [0.0, 1.33, 14.66], [2.99, 6.67, 14.66], [1.59, 4.17, 14.67], [4.39, 4.17, 14.67], [4.59, 9.5, 14.67], [1.4, 9.5, 14.67], [0.0, 3.17, 15.39], [2.99, 8.51, 15.39], [2.99, 5.07, 15.94], [0.0, 10.41, 15.94], [2.99, 1.64, 16.49], [0.0, 6.98, 16.49], [1.4, 0.65, 17.21], [4.59, 0.65, 17.21], [4.39, 5.98, 17.21], [1.59, 5.98, 17.21], [2.99, 3.48, 17.22], [0.0, 8.82, 17.22], [0.0, 3.28, 17.37], [2.99, 8.61, 17.37], [4.49, 4.23, 18.47], [1.5, 4.23, 18.47], [0.0, 1.56, 18.47], [1.5, 9.56, 18.47], [4.49, 9.56, 18.47], [2.99, 6.9, 18.47], [0.0, 10.52, 19.58], [2.99, 5.18, 19.58], [2.99, 10.31, 19.72], [0.0, 4.98, 19.72], [4.59, 2.48, 19.73], [1.4, 2.48, 19.73], [1.59, 7.81, 19.73], [4.39, 7.81, 19.73], [2.99, 1.48, 20.45], [0.0, 6.82, 20.45], [0.0, 3.38, 21.0], [2.99, 8.72, 21.0], [0.0, 10.62, 21.55], [2.99, 5.29, 21.55], [4.39, 9.63, 22.27], [1.59, 9.63, 22.27], [1.4, 4.29, 22.27], [4.59, 4.29, 22.27], [0.0, 1.79, 22.28], [2.99, 7.13, 22.28], [2.99, 1.58, 22.43], [0.0, 6.92, 22.43], [1.5, 2.54, 23.53], [4.49, 2.54, 23.53], [2.99, 10.54, 23.53], [4.49, 7.87, 23.53], [1.5, 7.87, 23.53], [0.0, 5.21, 23.53], [2.99, 8.83, 24.64], [0.0, 3.49, 24.64], [0.0, 8.62, 24.78], [2.99, 3.28, 24.78], [1.59, 0.79, 24.79], [4.39, 0.79, 24.79], [4.59, 6.12, 24.79], [1.4, 6.12, 24.79], [0.0, 10.46, 25.51], [2.99, 5.12, 25.51], [2.99, 1.69, 26.06], [0.0, 7.03, 26.06], [2.99, 8.93, 26.61], [0.0, 3.59, 26.61], [1.42, 7.91, 27.39], [4.59, 7.94, 27.42], [4.39, 2.59, 27.34], [1.58, 2.6, 27.34], [2.98, 0.07, 27.34], [0.03, 5.42, 27.35], [5.96, 10.51, 27.47], [3.0, 5.2, 27.51], [4.48, 0.8, 28.54], [1.4, 0.81, 28.56], [0.05, 8.85, 28.71], [1.5, 6.13, 28.61], [4.57, 6.11, 28.56], [3.0, 3.5, 28.6], [0.07, 7.08, 29.75], [2.89, 1.75, 29.6], [3.11, 6.93, 29.72], [5.84, 1.49, 29.84], [4.59, 9.75, 29.88], [1.51, 9.76, 29.79], [1.72, 4.42, 30.03], [4.42, 4.33, 29.91], [3.04, 8.79, 29.27], [0.08, 3.35, 30.47], [5.48, 0.35, 31.53], [3.21, 5.54, 31.16], [0.13, 7.07, 31.77], [2.26, 1.66, 31.38], [4.78, 5.66, 32.38], [1.89, 6.32, 32.4], [0.64, 2.25, 32.19], [3.69, 0.9, 32.32], [5.93, 3.72, 56.76], [2.93, 7.13, 55.12], [2.94, 0.31, 55.13], [2.94, 3.72, 55.03], [5.92, 5.51, 53.42], [5.93, 1.93, 53.41], [5.92, 9.05, 53.49], [2.94, 3.71, 51.78], [2.94, 9.05, 51.84], [5.93, 7.24, 50.2], [5.93, 0.2, 50.21], [5.93, 3.72, 50.29], [2.94, 5.53, 48.59], [2.94, 1.91, 48.59], [2.94, 9.05, 48.51], [5.93, 3.72, 47.0], [5.93, 9.05, 46.92], [2.94, 7.24, 45.33], [2.94, 0.2, 45.33], [2.94, 3.72, 45.41], [5.93, 5.53, 43.71], [5.93, 1.91, 43.71], [5.93, 9.05, 43.63], [2.94, 3.72, 42.12], [2.94, 9.05, 42.05], [5.93, 7.24, 40.46], [5.93, 0.2, 40.46], [5.93, 3.72, 40.54], [2.94, 5.53, 38.84], [2.94, 1.91, 38.84], [2.94, 9.05, 38.76], [5.95, 3.61, 37.31], [5.91, 9.06, 36.94], [3.49, 6.72, 34.59], [2.47, 0.6, 34.72], [2.98, 3.73, 36.1], [0.85, 4.55, 33.81], [4.37, 3.1, 33.37], [5.93, 9.12, 33.28], [2.85, 8.94, 32.08]], "relaxed_positions_A": [[2.61, 8.49, 7.26], [5.64, 3.16, 7.24], [5.6, 6.49, 7.37], [2.66, 1.16, 7.38], [4.19, 7.5, 8.42], [1.15, 7.53, 8.01], [5.78, 4.77, 8.44], [1.23, 2.18, 8.4], [4.21, 2.19, 8.08], [2.79, 10.12, 8.44], [0.11, 3.23, 9.71], [3.21, 8.62, 9.72], [2.95, 3.02, 9.5], [0.01, 8.36, 9.5], [4.45, 5.8, 9.68], [1.33, 5.84, 9.47], [1.47, 0.47, 9.68], [4.34, 0.53, 9.48], [2.84, 4.82, 10.35], [5.83, 10.15, 10.34], [0.0, 6.78, 10.82], [2.98, 1.45, 10.83], [5.98, 3.35, 11.59], [2.99, 8.69, 11.6], [4.37, 2.33, 12.15], [1.61, 2.32, 12.16], [1.38, 7.67, 12.14], [4.61, 7.65, 12.16], [0.01, 5.23, 12.16], [2.99, 10.56, 12.16], [2.97, 4.96, 12.31], [5.96, 10.29, 12.3], [1.5, 5.92, 13.41], [4.49, 5.92, 13.41], [2.99, 3.25, 13.41], [4.49, 0.58, 13.41], [1.5, 0.58, 13.41], [0.0, 8.59, 13.41], [2.99, 1.54, 14.52], [0.0, 6.87, 14.52], [0.0, 1.33, 14.66], [2.99, 6.67, 14.66], [1.59, 4.17, 14.67], [4.39, 4.17, 14.67], [4.59, 9.5, 14.67], [1.4, 9.5, 14.67], [0.0, 3.17, 15.39], [2.99, 8.51, 15.39], [2.99, 5.07, 15.94], [0.0, 10.41, 15.94], [2.99, 1.64, 16.49], [0.0, 6.98, 16.49], [1.4, 0.65, 17.21], [4.59, 0.65, 17.21], [4.39, 5.98, 17.21], [1.59, 5.98, 17.21], [2.99, 3.48, 17.22], [0.0, 8.82, 17.22], [0.0, 3.28, 17.37], [2.99, 8.61, 17.37], [4.49, 4.23, 18.47], [1.5, 4.23, 18.47], [0.0, 1.56, 18.47], [1.5, 9.56, 18.47], [4.49, 9.56, 18.47], [2.99, 6.9, 18.47], [0.0, 10.52, 19.58], [2.99, 5.18, 19.58], [2.99, 10.31, 19.72], [0.0, 4.98, 19.72], [4.59, 2.48, 19.73], [1.4, 2.48, 19.73], [1.59, 7.81, 19.73], [4.39, 7.81, 19.73], [2.99, 1.48, 20.45], [0.0, 6.82, 20.45], [0.0, 3.38, 21.0], [2.99, 8.72, 21.0], [0.0, 10.62, 21.55], [2.99, 5.29, 21.55], [4.39, 9.63, 22.27], [1.59, 9.63, 22.27], [1.4, 4.29, 22.27], [4.59, 4.29, 22.27], [0.0, 1.79, 22.28], [2.99, 7.13, 22.28], [2.99, 1.58, 22.43], [0.0, 6.92, 22.43], [1.5, 2.54, 23.53], [4.49, 2.54, 23.53], [2.99, 10.54, 23.53], [4.49, 7.87, 23.53], [1.5, 7.87, 23.53], [0.0, 5.21, 23.53], [2.99, 8.83, 24.64], [0.0, 3.49, 24.64], [0.0, 8.62, 24.78], [2.99, 3.28, 24.78], [1.59, 0.79, 24.79], [4.39, 0.79, 24.79], [4.59, 6.12, 24.79], [1.4, 6.12, 24.79], [0.0, 10.46, 25.51], [2.99, 5.12, 25.51], [2.99, 1.69, 26.06], [0.0, 7.03, 26.06], [2.99, 8.93, 26.61], [0.0, 3.59, 26.61], [1.42, 7.91, 27.37], [4.59, 7.94, 27.4], [4.39, 2.59, 27.33], [1.58, 2.6, 27.33], [2.98, 0.07, 27.32], [0.03, 5.42, 27.34], [5.97, 10.51, 27.47], [3.01, 5.21, 27.5], [4.46, 0.79, 28.54], [1.39, 0.81, 28.56], [0.05, 8.86, 28.7], [1.51, 6.12, 28.62], [4.58, 6.1, 28.57], [3.0, 3.5, 28.61], [0.07, 7.09, 29.73], [2.88, 1.75, 29.59], [3.11, 6.91, 29.73], [5.83, 1.49, 29.81], [4.59, 9.75, 29.87], [1.5, 9.76, 29.77], [1.71, 4.42, 30.0], [4.42, 4.33, 29.9], [3.04, 8.77, 29.33], [0.08, 3.35, 30.46], [5.49, 0.37, 31.53], [3.18, 5.53, 31.19], [0.11, 7.1, 31.77], [2.26, 1.66, 31.39], [4.77, 5.7, 32.38], [1.87, 6.36, 32.4], [0.62, 2.25, 32.15], [3.7, 0.9, 32.31], [5.96, 3.76, 56.72], [2.95, 7.16, 55.07], [2.97, 0.35, 55.08], [2.96, 3.75, 54.98], [5.94, 5.55, 53.37], [5.95, 1.96, 53.37], [5.95, 9.08, 53.45], [2.96, 3.75, 51.74], [2.96, 9.08, 51.8], [5.96, 7.27, 50.16], [5.96, 0.23, 50.16], [5.96, 3.75, 50.24], [2.97, 5.56, 48.54], [2.96, 1.94, 48.54], [2.96, 9.09, 48.46], [5.96, 3.75, 46.95], [5.96, 9.09, 46.87], [2.96, 7.27, 45.28], [2.97, 0.23, 45.29], [2.97, 3.75, 45.37], [5.96, 5.56, 43.67], [5.96, 1.94, 43.67], [5.96, 9.09, 43.59], [2.97, 3.75, 42.08], [2.96, 9.09, 42.0], [5.96, 7.27, 40.41], [5.96, 0.23, 40.41], [5.96, 3.75, 40.49], [2.97, 5.56, 38.79], [2.96, 1.94, 38.79], [2.96, 9.09, 38.71], [5.97, 3.62, 37.29], [5.94, 9.08, 36.92], [3.51, 6.74, 34.63], [2.58, 0.56, 34.81], [3.0, 3.74, 36.05], [0.83, 4.58, 33.82], [4.4, 3.09, 33.35], [5.94, 9.16, 33.28], [2.87, 8.93, 32.14]], "largest_force_eV_per_A": 0.046}, "notes_on_the_results": {"warnings": ["The slab of Zn₂SnO₄ carries a field, by which its levels are put 0.17 eV lower at the interface than in its middle. The values are less sure for that.", "Zn₂SnO₄'s bare levels, and so the dipole, are those of its partly filled plane, and may be far from a real surface's. So may the line-up, where the crystals hardly bond.", "K₃As's bare levels, and so the dipole, are those of its partly filled plane, and may be far from a real surface's. So may the line-up, where the crystals hardly bond.", "In r²SCAN's narrower gaps the two crystals' bands overlap, so charge that passes between them may make the offsets too small.", "The joined cell has rearranged, moving an atom of O in Zn₂SnO₄ by 1.6 Å and an atom of K in K₃As by 2.0 Å, and another search could end elsewhere.", "Alone, the slab of Zn₂SnO₄ has rearranged, moving an atom of O by 1.4 Å. Its bare levels are that slab's, and the work is measured against it."]}, "run_times": ["structure search with the learned potential PET-MAD and D3 (180 atoms): 1,059 s on 16 vCPUs (AMD EPYC).", "r²SCAN+rVV10 potentials and edges of a bulk crystal in our DFT code, 2 runs (8 to 14 atoms): 5 to 10 s each on 16 vCPUs (AMD EPYC).", "HSE06 band edges of a bulk crystal in our DFT code, 2 runs (8 to 14 atoms): 9 to 15 s each on 16 vCPUs (AMD EPYC).", "r²SCAN+rVV10 relaxation of a slab in our DFT code, 7 runs (40 to 180 atoms): 29 to 1,441 s each on 16 vCPUs (AMD EPYC, Intel Xeon).", "r²SCAN+rVV10 single point of a slab in our DFT code, 7 runs (40 to 180 atoms): 41 to 225 s each on 16 vCPUs (AMD EPYC, Intel Xeon)."]}